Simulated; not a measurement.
{"material": "Fm-3m Rh(110) on Im-3 CoSb₃(110)", "family": "metals on semiconductors and insulators", "design": {"substrate": "CoSb3", "film": "Rh", "fit": 1}, "method": "One abrupt interface between two stoichiometric slabs in vacuum, at 0 K, with the film strained to the substrate. Indices are on the axes of each space group's standard setting. Each crystal was relaxed beforehand in r²SCAN+rVV10 in VASP. The learned potential PET-MAD ranked its faces and endings, and with D3 chose the arrangement, and but for magnetic metals and some other magnets set the film's thinning and inner displacements and each slab's far face, which DFT holds as they are. r²SCAN+rVV10 in our DFT code (PAW, 480 eV, dipole correction) relaxed up to 6 Å on each side of the interface, and the same atoms of each slab alone, for up to three pairs of endings. The values are those of the pair with the highest work of separation less the cost of its two cuts, which is the potential's less what the bare slabs gain in DFT. Band edges are those of the unstrained bulk crystals in HSE06, plus any spin–orbit shift from r²SCAN in VASP, lined up by the atoms' potentials in each slab's middle, and followed to the interface along any field there.", "check_against_measurements": {"summary": "The barriers were compared with published measurements on 249 pairs, whatever face was measured and with a pair's two barriers related by its measured gap, and were 0.45 eV off for electrons and 0.53 for holes (root mean square), with the largest misses on wide gaps. Their differences between two substrates under one metal beat predicting none, though for electrons only narrowly without the gaps of over 5 eV, but those between two metals on one substrate didn't: they were 0.44 eV off against 0.38, though 70% of those measured at 0.2 eV or more had the right sign. The works were compared with those of 62 pairs, mostly from liquid drops on ceramics or glass and then raised by 28% (the median by which the solid metals' calculated surface energies exceed their liquids' measured surface tensions), and were 0.76 J/m² too high on average, most of all on nitrides, SiC and diamond, and their differences were worse than predicting none (1.04 against 0.54 J/m²). The dipole is unchecked. Where two metals' barriers were calculated to differ by 0.65 eV or more, the measured difference was typically a third of that, so a ranking of metals is the calculation's, and may not hold in real contacts. The 25 electron barriers that were calculated at 0.6 eV or less, with 1.5 eV or more for holes, were 0.5 eV too low on average. About a fifth of the library was added after this comparison: most of its magnets, ordered alloys and semimetals, every crystal of over 24 atoms, and those with Pr, Nd or a noble gas. Eleven electron barriers with those metals, seven of them Cr's, were then 0.77 eV off, or 0.43 without Cr on BN, which was 2.2 eV too low. Three more were stopped unfinished.", "properties": {"electron barrier": {"bar": "missed, with an error in a change of substrate of 0.63 eV, against a bar of 0.40 and 1.31 for predicting no change", "least_change_taken_as_resolved": "0.65 eV"}, "hole barrier": {"bar": "missed, with an error in a change of substrate of 0.80 eV, against a bar of 0.40 and 1.71 for predicting no change", "least_change_taken_as_resolved": "0.8 eV"}}, "failed": {"a barrier's change between two metals on one substrate": "an error of 0.44 eV, against a bar of 0.40 and 0.38 for predicting no change", "work of separation": "an error in a change of 1.04 J/m², against a bar of 0.45 and 0.54 for predicting no change"}}, "known_limit": "Against measurements of liquid metals on crystals with a gap, this method's works of separation did worse than predicting no change. They are those of ideal, clean faces, and can be many times the measured ones, above all on diamond, SiC and nitrides.", "warnings": ["Nothing tests how far the two crystals would react in time, or whether this interface could be grown. Other faces, endings or oxygen contents can give very different values."], "caution": "Some of these results are doubtful; see the notes after them.", "substrate": {"formula": "CoSb3", "space_group": "Im-3", "lattice_lengths_A": [9.019, 9.019, 9.019], "face": "(110)", "cells_in_the_ending": 1, "outer_planes_before_relaxing": "Co, Sb₃ at 1.0 Å, Sb₂ at 2.1 Å (the cut goes through a plane of Co₂, and leaves it partly filled, with Co)", "on_the_relaxed_bare_face": "each element's outermost atom lies at a depth of 0.0 Å for Co and 0.2 Å for Sb", "hse06_gap_eV": 0.79, "r2scan_rvv10_gap_without_spin_orbit_coupling_eV": 0.49, "spin_orbit_coupling_included": true, "bare_ionisation_energy_eV": 4.6, "bare_electron_affinity_eV": 3.8}, "film": {"formula": "Rh", "space_group": "Fm-3m", "lattice_lengths_A": [3.795, 3.795, 3.795], "face": "(110)", "cells_in_the_ending": 1, "outer_planes_before_relaxing": "Rh, Rh at 1.3 Å, Rh at 2.7 Å", "note": "The lattice lengths are the unstrained crystal's, and the bare levels the strained film's.", "bare_work_function_eV": 4.7}, "fit": "6 cells of Rh(110) on 1 of CoSb₃(110), with [1-14] along [1-1-1], in 57.5 Å² and 118 atoms; the film is strained by −3.0% and −3.0% in the plane and +2.5% along its normal", "values": {"electron_barrier_eV": 0.6, "hole_barrier_eV": 0.2, "work_of_separation_J_per_m2": 3.88, "shortest_distance_across_A": 2.47, "interface_dipole_eV": 0.3}, "standard_errors": {"work_of_separation_J_per_m2": 0.05, "interface_dipole_eV": 0.1, "shortest_distance_across_A": 0.01}, "definitions": {"electron_barrier_eV": "The substrate's conduction edge less the Fermi level.", "hole_barrier_eV": "The Fermi level less the substrate's valence edge.", "work_of_separation_J_per_m2": "The energy to part the interface into two relaxed slabs, with the film still strained.", "shortest_distance_across_A": "The shortest distance between an atom of the substrate and one of the film.", "interface_dipole_eV": "How far joining raises the film's levels against the substrate's, from where a common vacuum level puts them.", "standard_errors": "Rough allowances for tied endings, a field in a slab, charge in r²SCAN's bands or a semimetal's gap on the k-mesh. They aren't statistical, and leave out the method's own error."}, "search": ["the learned potential PET-MAD, with D3's dispersion, relaxed 32 placings of 2 pairs of endings, and has a work of separation of 3.86 J/m² for this one", "CoSb₃ ends, before relaxing and in one cell of its face, in Co, Sb₃ at 1.0 Å, Sb₂ at 2.1 Å (the cut goes through a plane of Co₂, and leaves it partly filled, with Co)"], "other_endings": ["in the same DFT with CoSb₃ ending in CoSb, Sb₂ at 1.1 Å, Sb₃ at 2.1 Å (the cut goes through a plane of Co₂Sb₂, and leaves it partly filled, with CoSb), which ranks 0.15 J/m² behind: electron barrier 0.60 eV, hole barrier 0.19 eV, dipole +0.10 eV and work of separation 3.78 J/m², with a bare ionisation energy of 4.79 eV for CoSb₃ and Rh–Co nearest across (its joined cell's furthest atom, of Co, moved 2.15 Å; less sure, for states deep in a bare slab's gap, a rearranged joined cell and a rearranged bare slab)", "another pair of endings ties with the first, in this ranking or in the potential's alone, so its values could have come first"], "bonding": "shortest distance across 2.47 Å (Rh–Co, the film's atom first); contacts within 1.17 times their covalent radii and 0.7 Å of both atoms' shortest: Rh–Co 8.7 per nm² at 2.47–2.51 Å, Rh–Sb 31.3 per nm² at 2.51–3.08 Å", "structure": {"cell_A": [[7.811, 0.0, 0.0], [-2.604, 7.364, 0.0], [0.0, 0.0, 50.4]], "symbols": "Co Sb Sb Sb Sb Sb Sb Co Co Sb Sb Sb Sb Sb Sb Co Co Sb Sb Sb Sb Sb Sb Co Co Sb Sb Sb Sb Sb Sb Co Co Sb Sb Sb Sb Sb Sb Co Co Sb Sb Sb Sb Sb Sb Co Co Sb Sb Sb Sb Sb Sb Co Co Sb Sb Sb Sb Sb Sb Co Rh Rh Rh Rh Rh Rh Rh Rh Rh Rh Rh Rh Rh Rh Rh Rh Rh Rh Rh Rh Rh Rh Rh Rh Rh Rh Rh Rh Rh Rh Rh Rh Rh Rh Rh Rh Rh Rh Rh Rh Rh Rh Rh Rh Rh Rh Rh Rh Rh Rh Rh Rh Rh Rh", "substrate_atoms": 64, "positions_from_the_learned_potential_A": [[3.86, 0.07, 6.88], [2.55, 1.95, 7.6], [4.39, 4.22, 7.65], [0.07, 5.48, 7.66], [5.28, 0.05, 8.78], [6.79, 2.5, 8.77], [-1.63, 6.69, 9.68], [3.94, 5.5, 9.78], [1.28, 1.85, 9.77], [1.73, 4.32, 9.82], [5.14, 3.63, 10.9], [3.48, 1.27, 10.84], [0.05, 5.49, 11.86], [0.03, 1.81, 11.95], [3.52, 6.73, 11.97], [-1.3, 3.68, 12.98], [3.91, 0.0, 12.98], [5.17, 5.55, 14.0], [1.69, 0.64, 14.0], [5.17, 1.87, 14.1], [0.04, 3.74, 15.11], [1.69, 6.08, 15.11], [3.51, 3.04, 16.12], [1.3, 1.84, 16.17], [3.91, 5.52, 16.17], [6.9, 0.64, 16.22], [-0.04, 7.31, 17.23], [-1.69, 4.97, 17.23], [5.25, 1.81, 18.25], [2.64, 5.49, 18.35], [0.91, 3.04, 18.35], [3.91, 0.0, 19.36], [-1.3, 3.68, 19.36], [2.57, 1.87, 20.37], [4.3, 4.32, 20.37], [-0.04, 5.55, 20.47], [5.25, 0.06, 21.49], [6.9, 2.4, 21.49], [-1.69, 6.72, 22.5], [3.91, 5.52, 22.55], [1.3, 1.84, 22.55], [1.69, 4.33, 22.6], [5.17, 3.62, 23.61], [3.51, 1.28, 23.61], [0.04, 5.5, 24.62], [0.04, 1.81, 24.72], [3.51, 6.72, 24.72], [-1.3, 3.68, 25.74], [3.91, 0.0, 25.74], [5.18, 5.57, 26.73], [1.68, 0.63, 26.75], [5.11, 1.91, 26.83], [0.07, 3.72, 27.82], [1.7, 6.1, 27.9], [3.38, 3.14, 28.77], [1.28, 1.83, 28.93], [3.94, 5.57, 28.88], [6.85, 0.71, 28.94], [-0.0, 7.3, 30.05], [6.08, 4.74, 29.97], [4.98, 1.88, 31.0], [3.45, 6.05, 31.24], [0.87, 2.79, 31.22], [-0.05, 5.38, 31.58], [6.41, 3.44, 43.52], [5.11, 1.6, 42.26], [7.28, 0.99, 40.88], [5.11, 1.6, 39.48], [6.41, 3.44, 38.16], [5.11, 1.6, 36.77], [6.42, 3.45, 35.41], [5.14, 1.62, 34.07], [6.38, 3.46, 32.39], [2.94, 2.22, 43.52], [1.64, 0.37, 42.26], [1.2, 7.12, 40.88], [1.64, 0.37, 39.48], [2.94, 2.21, 38.16], [1.64, 0.37, 36.79], [2.94, 2.21, 35.41], [1.65, 0.37, 33.99], [2.96, 2.23, 32.74], [7.28, 0.99, 43.52], [3.37, 6.51, 42.26], [5.54, 5.89, 40.88], [3.37, 6.51, 39.48], [7.28, 0.98, 38.16], [3.36, 6.51, 36.8], [7.29, 0.97, 35.42], [3.37, 6.51, 34.12], [7.18, 0.93, 32.55], [1.2, 7.13, 43.52], [-0.1, 5.28, 42.26], [2.07, 4.67, 40.88], [-0.1, 5.28, 39.48], [1.2, 7.12, 38.16], [-0.09, 5.29, 36.79], [1.19, 7.13, 35.38], [-0.1, 5.29, 34.06], [1.38, 7.24, 32.33], [5.54, 5.9, 43.52], [4.24, 4.05, 42.26], [6.41, 3.44, 40.88], [4.24, 4.05, 39.48], [5.54, 5.89, 38.16], [4.24, 4.05, 36.79], [5.56, 5.9, 35.42], [4.27, 4.06, 34.05], [5.57, 5.9, 32.71], [2.07, 4.67, 43.52], [0.77, 2.83, 42.26], [2.94, 2.21, 40.88], [0.77, 2.83, 39.48], [2.07, 4.67, 38.16], [0.77, 2.82, 36.8], [2.06, 4.65, 35.44], [0.71, 2.78, 34.08], [2.02, 4.65, 32.77]], "relaxed_positions_A": [[3.86, 0.07, 6.88], [2.55, 1.95, 7.6], [4.39, 4.22, 7.65], [0.07, 5.48, 7.66], [5.28, 0.05, 8.78], [6.79, 2.5, 8.77], [-1.63, 6.69, 9.68], [3.94, 5.5, 9.78], [1.28, 1.85, 9.77], [1.73, 4.32, 9.82], [5.14, 3.63, 10.9], [3.48, 1.27, 10.84], [0.05, 5.49, 11.86], [0.03, 1.81, 11.95], [3.52, 6.73, 11.97], [-1.3, 3.68, 12.98], [3.91, 0.0, 12.98], [5.17, 5.55, 14.0], [1.69, 0.64, 14.0], [5.17, 1.87, 14.1], [0.04, 3.74, 15.11], [1.69, 6.08, 15.11], [3.51, 3.04, 16.12], [1.3, 1.84, 16.17], [3.91, 5.52, 16.17], [6.9, 0.64, 16.22], [-0.04, 7.31, 17.23], [-1.69, 4.97, 17.23], [5.25, 1.81, 18.25], [2.64, 5.49, 18.35], [0.91, 3.04, 18.35], [3.91, 0.0, 19.36], [-1.3, 3.68, 19.36], [2.57, 1.87, 20.37], [4.3, 4.32, 20.37], [-0.04, 5.55, 20.47], [5.25, 0.06, 21.49], [6.9, 2.4, 21.49], [-1.69, 6.72, 22.5], [3.91, 5.52, 22.55], [1.3, 1.84, 22.55], [1.69, 4.33, 22.6], [5.17, 3.62, 23.61], [3.51, 1.28, 23.61], [0.04, 5.5, 24.62], [0.04, 1.81, 24.72], [3.51, 6.72, 24.72], [-1.3, 3.68, 25.74], [3.91, 0.0, 25.74], [5.19, 5.58, 26.73], [1.68, 0.62, 26.75], [5.1, 1.92, 26.83], [0.05, 3.7, 27.85], [1.7, 6.09, 27.9], [3.37, 3.13, 28.8], [1.28, 1.8, 28.94], [3.94, 5.57, 28.88], [6.84, 0.71, 28.92], [0.01, 7.29, 30.06], [6.05, 4.75, 29.99], [4.99, 1.88, 31.03], [3.48, 6.04, 31.27], [0.89, 2.77, 31.27], [-0.06, 5.37, 31.59], [6.41, 3.45, 43.57], [5.11, 1.6, 42.31], [7.28, 0.99, 40.93], [5.11, 1.6, 39.54], [6.41, 3.44, 38.21], [5.11, 1.6, 36.81], [6.42, 3.46, 35.47], [5.13, 1.62, 34.1], [6.36, 3.47, 32.46], [2.94, 2.22, 43.57], [1.64, 0.38, 42.31], [1.21, 7.13, 40.93], [1.64, 0.38, 39.54], [2.94, 2.22, 38.21], [1.64, 0.38, 36.81], [2.95, 2.22, 35.44], [1.66, 0.38, 34.01], [2.97, 2.24, 32.77], [7.28, 0.99, 43.57], [3.38, 6.51, 42.31], [5.55, 5.9, 40.93], [3.38, 6.51, 39.54], [7.28, 0.99, 38.21], [3.37, 6.51, 36.82], [7.28, 0.98, 35.47], [3.37, 6.52, 34.13], [7.2, 0.95, 32.63], [1.2, 7.13, 43.57], [-0.1, 5.29, 42.31], [2.07, 4.67, 40.93], [-0.1, 5.29, 39.54], [1.21, 7.13, 38.21], [-0.1, 5.29, 36.83], [1.19, 7.13, 35.44], [-0.11, 5.29, 34.08], [1.38, 7.23, 32.34], [5.54, 5.9, 43.57], [4.24, 4.06, 42.31], [6.41, 3.44, 40.93], [4.24, 4.06, 39.54], [5.54, 5.9, 38.21], [4.24, 4.06, 36.81], [5.56, 5.91, 35.46], [4.26, 4.07, 34.07], [5.58, 5.91, 32.74], [2.07, 4.67, 43.57], [0.77, 2.83, 42.31], [2.94, 2.22, 40.93], [0.77, 2.83, 39.54], [2.07, 4.67, 38.21], [0.78, 2.83, 36.82], [2.05, 4.66, 35.46], [0.72, 2.79, 34.09], [2.02, 4.66, 32.79]], "largest_force_eV_per_A": 0.016}, "notes_on_the_results": {"warnings": ["Alone, the slab of CoSb₃ has states deep in its gap, as a face that isn't fully reconstructed does. Its bare levels, the dipole and the work may therefore be far from a real surface's, and so may the line-up where the crystals hardly bond.", "The joined cell has rearranged, moving an atom of Co in CoSb₃ by 2.2 Å, and another search could end elsewhere.", "Alone, the slab of CoSb₃ has rearranged, moving an atom of Co by 2.4 Å, much as in the joined cell. Its bare levels are that slab's, and the work is measured against it."]}, "run_times": ["structure search with the learned potential PET-MAD and D3 (118 atoms): 257 s on 16 vCPUs (AMD EPYC).", "r²SCAN+rVV10 potentials and edges of a bulk crystal in our DFT code (16 atoms): 6 s on 16 vCPUs (AMD EPYC).", "HSE06 band edges of a bulk crystal in our DFT code (16 atoms): 13 s on 16 vCPUs (AMD EPYC).", "r²SCAN+rVV10 relaxation of a slab in our DFT code, 5 runs (54 to 118 atoms): 58 to 741 s each on 16 vCPUs (AMD EPYC, Intel Xeon).", "r²SCAN+rVV10 single point of a slab in our DFT code, 5 runs (54 to 118 atoms): 53 to 396 s each on 16 vCPUs (AMD EPYC, Intel Xeon)."]}